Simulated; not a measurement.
{"reaction": "PtH(CH3)2Cp + H2 → PtH2(CH3)Cp + CH4", "what": "Hydrogenolysis in the gas: one H of H2 takes the place of CH3 on Pt, and that leaves with the other.", "abbreviations": {"Cp": "cyclopentadienyl, C5H5"}, "about": "One reaction of two uncharged molecules in the gas. The first is a precursor for atomic layer or chemical vapour deposition, a fragment of one or the product of its earlier exchanges, and the other a co-reactant, etchant, by-product or radical that it may meet. Such reactions run where doses overlap, and are only analogues of those on a surface. The reaction was listed by rule, so the same pair may react faster in another way, and its molecules may never have been made. Each is taken as a monomer, though some, such as BH3 and many of Al's, dimerise. Formulas show which atoms are joined, and no multiple bonds.", "method": {"program": "PySCF 2.15.1, in Gaussian basis sets with density fitting. Elements beyond Kr have scalar-relativistic core potentials, and lighter ones no relativity.", "search": "The learned potential OrbMol-v2 searched each molecule's shapes, conformers and spins. It sought the path from random guesses with the bonds half made, and by drawing the free molecules together, and followed each saddle down on both sides. Isomers of one complex are taken to interconvert freely.", "structures": "The lowest few forms of each molecule and the lowest path's saddles were relaxed in ωB97X-D3(BJ), in def2-TZVP with def2-SVP on C and H. So were that path's intermediates, and the reactants' complex and the deepest one where the potential binds them by over 34 kJ/mol, in one whole spin. That functional also gave the harmonic vibrations (by finite differences), the dipoles, the Mayer bond orders and the Hirshfeld charges, whose free atoms are spherical, spin-restricted Hartree–Fock ones.", "energies": "Single points on those structures in def2-TZVPD, with no counterpoise correction. ωB97M-V is the main method, and each molecule has the spin that is lowest in it. Open shells are unrestricted, and so is a singlet saddle, pair's complex or molecule with a partly filled d shell, where ωB97X-D3(BJ) finds that lower. Those states were tested for stability only in that functional, from which the others start. The d⁰ molecules of Cr, Ru and Os were tested too, unless a doubt says otherwise, but are taken as open shells only where all four functionals prefer that by 8 kJ/mol or more, since exact exchange favours it. Other singlet molecules are restricted and untested. r²SCAN has no exact exchange, and usually puts barriers too low. Spin–orbit coupling is left out, but for the levels of free O, OH and halogen atoms, which are from separate first-order PBE0 runs in our DFT code.", "CCSD(T)": "On restricted Hartree–Fock orbitals with a frozen core, in def2-TZVPP, plus MP2's change on going to def2-QZVPP. It isn't extrapolated to a complete basis. Transition metals' outer s and p shells, and the d shells of Ga to Br and In to I, are correlated in these valence bases with no counterpoise correction, which overbinds their saddles and complexes (by up to 26 kJ/mol, or 39%, in a few tests in MP2).", "thermal_terms": "Ideal gases at 1 bar, of rigid rotors with unscaled harmonic vibrations, each in one conformer. The entropy of modes under about 100 cm⁻¹ is damped by Grimme's formula. All the methods share these terms.", "rates": "Transition-state theory from the free reactants over each saddle, with Eckart's tunnelling. That is in series with their meeting, as hard spheres 5 Å across, and with the products' parting, by detailed balance with such a meeting (or for a single product, with its falling apart at kT/h). They're forward rates, in the limit of high pressure, with any complex in a steady state. An error of 10 kJ/mol changes one eightfold at 300 °C. The shared entropies' error can be tenfold too, and isn't in the spread."}, "known_errors": ["Against measurements on small molecules, ωB97M-V missed three of our five marks. Its reaction enthalpies are off by 7 kJ/mol on average (8%) in 27 cases with no transition metal, which passed, and by 20 (24%) in 14 with one, which missed. Its 16 rates of abstraction are off threefold on average, which passed. Its 12 other rates are off twentyfold, and their changes between like cases by 106%, which missed. The worst are its only two of transition metals: Ti(NMe2)4 with NH3 is ten million times too slow, for no known reason, and Fe(CO)4 with H2, which changes spin, 20,000 times too fast. Its 20 activation energies are off by 7 kJ/mol (42%), which missed. In that order CCSD(T), which lacks that Ti case, is off by 6%, 16%, elevenfold, eightfold and 21%. Four more cases have no calculated rate. Nearly all the rates are of silanes and germanes, and none is of Mo, W, Ru, Rh or Ir, nor of an exchange between centres, a silylation, an addition to an oxo or a transfer of O.", "In 47 random cases with a rate, most of them small, a separate search from other random starts gave one over ten times higher in 1 (2%), by 300,000 times, and over ten times lower in 2.", "DFT refines only the potential's lowest saddle for a stage, unless that fails. "], "molecules": {"PtH(CH3)2Cp": {"spin": "singlet", "reacting_bonds": ["Pt–C 2.05 Å, order 0.91"], "charges_e": ["Pt +0.42"], "dipole_D": 1.45, "symmetry_number": 1}, "H2": {"spin": "singlet", "reacting_bonds": ["H–H 0.76 Å, order 1.00"], "dipole_D": 0.0, "symmetry_number": 2}, "PtH2(CH3)Cp": {"spin": "singlet", "reacting_bonds": ["Pt–H 1.54 Å, order 0.88"], "charges_e": ["Pt +0.34"], "dipole_D": 1.7, "symmetry_number": 1}, "CH4": {"spin": "singlet", "reacting_bonds": ["H–C 1.10 Å, order 1.00"], "dipole_D": 0.0, "symmetry_number": 12}}, "reaction_enthalpy_at_298_K_kJ_mol": {"ωB97M-V": -80.1, "PW6B95-D3(BJ)": -78.4, "PBE0-D3(BJ)": -79.6, "r²SCAN-D4": -76.0, "CCSD(T)": -75.2, "range": "4.9 kJ/mol, 6% of their mean size", "signs": "agree"}, "of_which_zero_point_kJ_mol": 15.6, "reaction_entropy_at_298_K_J_mol_K": 14.1, "ωB97M-V_reaction_free_energy_at_1_bar_kJ_mol": {"100 °C": -85.5, "200 °C": -86.6, "300 °C": -87.5, "400 °C": -88.0}, "paths": [{"whole_spin": "singlet", "tries": 176, "path": "The lowest found. A lower one may exist.", "stages": [{"saddle_between": "the reactants' complex and the products' complex, by descents on the potential, whose saddle is like this one", "imaginary_mode_cm-1": "933i", "enthalpy_over_the_free_reactants_at_298_K_kJ_mol": {"ωB97M-V": 194.8, "PW6B95-D3(BJ)": 194.1, "PBE0-D3(BJ)": 172.6, "r²SCAN-D4": 165.6, "CCSD(T)": 190.2, "range": "29.2 kJ/mol, 16% of their mean size", "signs": "agree"}, "of_which_zero_point_kJ_mol": 9.2, "entropy_at_298_K_J_mol_K": -119.3, "parting": ["Pt–C 2.24 Å, order 0.57", "H–H 1.03 Å, order 0.38"], "forming": ["Pt–H 1.69 Å, order 0.48", "H–C 1.71 Å, order 0.26"], "other_bonds_between_the_two": ["Pt–H 1.67 Å, order 0.36"], "charge_on_the_first_reactants_atoms_e": -0.05, "structure_Å": "Pt 0.00 0.00 0.00; C -0.91 0.13 -2.04; H -0.51 0.81 -2.82; H -1.95 0.43 -1.84; H -0.89 -0.89 -2.45; C 1.36 -1.47 -0.36; H 2.38 -1.13 -0.15; H 1.25 -1.75 -1.42; H 1.11 -2.33 0.28; C -2.15 0.09 1.37; H -1.84 0.75 2.18; C -3.25 0.25 0.56; H -3.93 1.11 0.57; C -3.40 -0.92 -0.28; H -4.18 -1.07 -1.03; C -2.36 -1.77 -0.02; H -2.16 -2.73 -0.51; C -1.47 -1.16 0.98; H -1.00 -1.80 1.75; H 0.70 0.00 1.43; H 0.48 0.84 -1.35; H 1.14 1.09 -0.60"}]}], "rates": {"°C": [100, 200, 300, 400], "log10_rate_constant_cm3_per_molecule_and_s": {"ωB97M-V": [-39.7, -33.9, -30.0, -27.4], "PW6B95-D3(BJ)": [-39.6, -33.8, -30.0, -27.3], "PBE0-D3(BJ)": [-36.5, -31.4, -28.0, -25.6], "r²SCAN-D4": [-35.6, -30.6, -27.4, -25.1], "CCSD(T)": [-39.0, -33.3, -29.6, -27.0], "range": [4.1, 3.3, 2.6, 2.3]}, "ωB97M-V_log10_chance_per_collision": [-30.9, -25.1, -21.3, -18.7], "ωB97M-V_limited_at_300_°C_by": "a saddle", "ωB97M-V_tunnelling_factor_at_the_highest_saddle": [1.8, 1.4, 1.3, 1.2]}, "doubts": ["Some of these results are doubtful; see the notes after them."], "notes_on_the_results": {"doubts": ["On the potential the singlet saddle's descent towards the reactants stops in a strained form, about 183 kJ/mol over them. The way between the two wasn't sought, so the barrier may be higher."]}, "run_times": ["search over shapes, conformers and spins, with the learned potential OrbMol-v2, 4 runs (2 to 20 atoms): 9 to 120 s each on 4 vCPUs (AMD EPYC, Intel Xeon).", "ωB97X-D3(BJ) relaxations and vibrations, and single points in four functionals, in PySCF, 2 runs (17 to 20 atoms): 737 to 1,260 s each on 8 vCPUs (AMD EPYC).", "ωB97X-D3(BJ) relaxations and vibrations, and single points in four functionals, in PySCF, 2 runs (2 to 5 atoms): 8 to 15 s each on 4 vCPUs (AMD EPYC).", "search for a reaction's path, with the learned potential OrbMol-v2, 2 runs (22 atoms): 541 to 1,096 s each on 16 vCPUs (AMD EPYC, Intel Xeon).", "ωB97X-D3(BJ) saddle search and vibrations, and single points in four functionals, in PySCF (22 atoms): 1,457 s on 8 vCPUs (AMD EPYC).", "CCSD(T) in a triple-zeta basis, and MP2 in that and a quadruple-zeta one, in PySCF, 3 runs (17 to 22 atoms): 3,691 to 10,418 s each on 32 vCPUs (AMD EPYC, Intel Xeon).", "CCSD(T) in a triple-zeta basis, and MP2 in that and a quadruple-zeta one, in PySCF, 2 runs (2 to 5 atoms): 4 to 7 s each on 4 vCPUs (AMD EPYC)."]}